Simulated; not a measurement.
{"formula": "Rh5CuIn4", "space_group": "P4/mmm", "property": "Bader charges", "method": {"name": "r²SCAN, with Bader's analysis of the density", "program": "our DFT code", "known_error": "In our tests on over 100 crystals, our DFT code's and VASP's mean charges of an element differed by 0.01 e in the median, and by about 0.3 e at most, in perchlorates, where our DFT code's match a calculation with all the electrons."}, "notes": ["Sites are numbered by element in the order of the structure's list, and are given only where an element's atoms differ by 0.05 e or more.", "A Bader charge is not an oxidation state: in a salt it's usually smaller, and in an alloy it also counts how the atoms share the space.", "Our own script averages the atoms' charges, and gives any maximum of the density on a bond between two like atoms of a non-metal or metalloid to those atoms.", "Electrons between the atoms, as in an electride, count as an atom's unless the density has a maximum there."], "caution": "The crystal's structure or ground state is in some doubt; see the notes after the results.", "structure": {"cell": {"a": 3.178, "c": 15.543}, "sites": [["Rh", "1a", 0, 0, 0], ["Rh", "2g", 0, 0, 0.2061], ["Rh", "2g", 0, 0, 0.4117], ["Cu", "1d", 0.5, 0.5, 0.5], ["In", "2h", 0.5, 0.5, 0.1044], ["In", "2h", 0.5, 0.5, 0.3145]], "relaxed_in": "r²SCAN", "starting_structure": "a guess, made by putting other elements into a known structure and scaling its cell"}, "values": {"mean_charges_e": {"Rh": -0.6, "Cu": 0.17, "In": 0.7}, "charges_of_unlike_sites_e": {"Rh1": -0.68, "Rh2": -0.68, "Rh3": -0.47}, "mean_basin_volumes_Å3": {"Rh": 17.4, "Cu": 11.3, "In": 14.6}}, "ground_state": {"method": "r²SCAN", "program": "our DFT code", "energy_above_hull_meV_per_atom": 24, "magnetic_order": "none"}, "notes_on_the_results": {"notes": ["The remaining notes are on the crystal's structure and ground state.", "The crystal's relaxation moved far from the starting structure."]}, "run_times": {"this_property": ["Our DFT code, r²SCAN single point with Bader charges (10 atoms, 576 k-points): 48 s on 4 vCPUs (Intel Xeon)."]}}